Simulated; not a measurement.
{"material": "Fm-3m Pd(100) on C2/c V₂Se₉(110)", "family": "metals on semiconductors and insulators", "design": {"substrate": "V2Se9", "film": "Pd", "fit": 1}, "method": "One abrupt interface between two stoichiometric slabs in vacuum, at 0 K, with the film strained to the substrate. Indices are on the axes of each space group's standard setting. Each crystal was relaxed beforehand in r²SCAN+rVV10 in VASP. The learned potential PET-MAD ranked its faces and endings, and with D3 chose the arrangement, and but for magnetic metals and some other magnets set the film's thinning and inner displacements and each slab's far face, which DFT holds as they are. r²SCAN+rVV10 in our DFT code (PAW, 480 eV, dipole correction) relaxed up to 6 Å on each side of the interface, and the same atoms of each slab alone, for up to three pairs of endings. The values are those of the pair with the highest work of separation less the cost of its two cuts, which is the potential's less what the bare slabs gain in DFT. Band edges are those of the unstrained bulk crystals in HSE06, plus any spin–orbit shift from r²SCAN in VASP, lined up by the atoms' potentials in each slab's middle, and followed to the interface along any field there.", "check_against_measurements": {"summary": "The barriers were compared with published measurements on 249 pairs, whatever face was measured and with a pair's two barriers related by its measured gap, and were 0.45 eV off for electrons and 0.53 for holes (root mean square), with the largest misses on wide gaps. Their differences between two substrates under one metal beat predicting none, though for electrons only narrowly without the gaps of over 5 eV, but those between two metals on one substrate didn't: they were 0.44 eV off against 0.38, though 70% of those measured at 0.2 eV or more had the right sign. The works were compared with those of 62 pairs, mostly from liquid drops on ceramics or glass and then raised by 28% (the median by which the solid metals' calculated surface energies exceed their liquids' measured surface tensions), and were 0.76 J/m² too high on average, most of all on nitrides, SiC and diamond, and their differences were worse than predicting none (1.04 against 0.54 J/m²). The dipole is unchecked. Where two metals' barriers were calculated to differ by 0.65 eV or more, the measured difference was typically a third of that, so a ranking of metals is the calculation's, and may not hold in real contacts. The 25 electron barriers that were calculated at 0.6 eV or less, with 1.5 eV or more for holes, were 0.5 eV too low on average. About a fifth of the library was added after this comparison: most of its magnets, ordered alloys and semimetals, every crystal of over 24 atoms, and those with Pr, Nd or a noble gas. Eleven electron barriers with those metals, seven of them Cr's, were then 0.77 eV off, or 0.43 without Cr on BN, which was 2.2 eV too low. Three more were stopped unfinished.", "properties": {"electron barrier": {"bar": "missed, with an error in a change of substrate of 0.63 eV, against a bar of 0.40 and 1.31 for predicting no change", "least_change_taken_as_resolved": "0.65 eV"}, "hole barrier": {"bar": "missed, with an error in a change of substrate of 0.80 eV, against a bar of 0.40 and 1.71 for predicting no change", "least_change_taken_as_resolved": "0.8 eV"}}, "failed": {"a barrier's change between two metals on one substrate": "an error of 0.44 eV, against a bar of 0.40 and 0.38 for predicting no change", "work of separation": "an error in a change of 1.04 J/m², against a bar of 0.45 and 0.54 for predicting no change"}}, "known_limit": "Against measurements of liquid metals on crystals with a gap, this method's works of separation did worse than predicting no change. They are those of ideal, clean faces, and can be many times the measured ones, above all on diamond, SiC and nitrides.", "warnings": ["Nothing tests how far the two crystals would react in time, or whether this interface could be grown. Other faces, endings or oxygen contents can give very different values."], "caution": "Some of these results are doubtful; see the notes after them.", "substrate": {"formula": "V2Se9", "space_group": "C2/c", "lattice_lengths_A": [10.542, 12.554, 8.15], "face": "(110)", "cells_in_the_ending": 1, "outer_planes_before_relaxing": "Se, Se at 0.7 Å, VSe at 1.1 Å, Se₄ at 2.4 Å (the cut goes through a plane of Se₂, and leaves it partly filled, with Se)", "on_the_relaxed_bare_face": "each element's outermost atom lies at a depth of 0.0 Å for Se and 1.7 Å for V", "hse06_gap_eV": 1.53, "r2scan_rvv10_gap_without_spin_orbit_coupling_eV": 0.8, "spin_orbit_coupling_included": true, "bare_ionisation_energy_eV": 5.75, "bare_electron_affinity_eV": 4.22}, "film": {"formula": "Pd", "space_group": "Fm-3m", "lattice_lengths_A": [3.897, 3.897, 3.897], "face": "(100)", "cells_in_the_ending": 1, "outer_planes_before_relaxing": "Pd, Pd at 1.9 Å", "note": "The lattice lengths are the unstrained crystal's, and the bare levels the strained film's.", "bare_work_function_eV": 5.19}, "fit": "9 cells of Pd(100) on 1 of V₂Se₉(110), with [01-1] along [001], in 66.6 Å² and 120 atoms; the film is strained by +2.2% and −4.5% in the plane and +2.2% along its normal", "values": {"electron_barrier_eV": 0.93, "hole_barrier_eV": 0.61, "work_of_separation_J_per_m2": 2.18, "shortest_distance_across_A": 2.34, "interface_dipole_eV": 0.05}, "standard_errors": {}, "definitions": {"electron_barrier_eV": "The substrate's conduction edge less the Fermi level.", "hole_barrier_eV": "The Fermi level less the substrate's valence edge.", "work_of_separation_J_per_m2": "The energy to part the interface into two relaxed slabs, with the film still strained.", "shortest_distance_across_A": "The shortest distance between an atom of the substrate and one of the film.", "interface_dipole_eV": "How far joining raises the film's levels against the substrate's, from where a common vacuum level puts them."}, "search": ["the learned potential PET-MAD, with D3's dispersion, relaxed 32 placings, and has a work of separation of 2.24 J/m² for this one", "V₂Se₉ ends, before relaxing and in one cell of its face, in Se, Se at 0.7 Å, VSe at 1.1 Å, Se₄ at 2.4 Å (the cut goes through a plane of Se₂, and leaves it partly filled, with Se)"], "other_endings": [], "bonding": "shortest distance across 2.34 Å (Pd–Se, the film's atom first); contacts within 1.17 times their covalent radii and 0.7 Å of both atoms' shortest: Pd–Se 24.0 per nm² at 2.34–3.01 Å, Pd–V 6.0 per nm² at 2.73–3.09 Å", "structure": {"cell_A": [[8.15, 0.0, 0.0], [-0.555, 8.178, 0.0], [0.0, 0.0, 48.0]], "symbols": "Se Se V Se Se Se Se Se V Se Se Se Se V Se Se Se Se Se V Se Se Se Se V Se Se Se Se Se V Se Se Se Se V Se Se Se Se Se V Se Se Se Se V Se Se Se Se Se V Se Se Se Se V Se Se Se Se Se V Se Se Pd Pd Pd Pd Pd Pd Pd Pd Pd Pd Pd Pd Pd Pd Pd Pd Pd Pd Pd Pd Pd Pd Pd Pd Pd Pd Pd Pd Pd Pd Pd Pd Pd Pd Pd Pd Pd Pd Pd Pd Pd Pd Pd Pd Pd Pd Pd Pd Pd Pd Pd Pd Pd Pd", "substrate_atoms": 66, "positions_from_the_learned_potential_A": [[5.01, 5.8, 6.67], [3.11, 3.16, 7.51], [5.43, 4.1, 8.33], [7.03, 5.81, 7.77], [1.71, 4.21, 9.08], [5.54, 1.68, 8.66], [2.64, 7.87, 9.25], [1.18, 0.81, 9.22], [3.16, 2.19, 9.85], [7.37, 3.02, 9.48], [4.41, 4.62, 10.29], [0.35, 6.11, 11.34], [6.15, 7.09, 11.35], [2.14, 0.2, 11.46], [4.25, 1.51, 12.0], [2.25, 2.63, 12.16], [7.84, 0.73, 12.31], [2.79, 6.32, 12.31], [6.31, 4.3, 13.48], [7.31, 6.61, 13.58], [1.61, 7.54, 13.94], [0.14, 4.53, 14.63], [5.24, 7.46, 14.72], [3.77, 4.44, 15.41], [6.21, 5.37, 15.77], [7.22, 7.68, 15.87], [2.58, 5.66, 17.04], [6.24, 3.07, 17.04], [3.7, 1.15, 17.25], [1.72, 2.32, 17.27], [3.79, 3.6, 17.9], [7.42, 4.9, 17.95], [5.0, 5.89, 18.01], [0.93, 7.55, 19.39], [7.21, 0.36, 19.45], [2.69, 1.66, 19.5], [4.77, 2.94, 20.13], [2.79, 4.11, 20.15], [0.25, 2.19, 20.35], [3.35, 7.78, 20.36], [6.86, 5.75, 21.52], [-0.28, 8.07, 21.63], [2.72, 0.82, 21.99], [0.69, 5.98, 22.67], [6.35, 0.74, 22.77], [4.32, 5.9, 23.45], [6.77, 6.83, 23.82], [0.18, 0.96, 23.92], [3.27, 7.29, 25.13], [6.75, 4.53, 25.05], [4.06, 2.72, 25.0], [2.12, 3.99, 25.22], [4.3, 5.07, 25.87], [-0.15, 6.25, 26.03], [5.58, 7.3, 26.05], [1.42, 1.23, 27.21], [6.89, 2.12, 27.67], [3.11, 3.1, 27.3], [5.23, 4.16, 28.07], [3.11, 5.43, 28.08], [0.03, 4.54, 29.65], [3.68, 0.64, 27.69], [4.9, 7.77, 29.96], [0.39, 2.15, 29.3], [2.83, 2.53, 29.84], [-0.15, 7.84, 29.85], [2.8, 2.33, 41.33], [1.35, 3.69, 39.36], [2.8, 2.33, 37.39], [1.35, 3.69, 35.42], [2.84, 2.36, 33.44], [1.41, 3.7, 31.47], [5.52, 2.33, 41.33], [4.07, 3.69, 39.36], [5.52, 2.33, 37.39], [4.08, 3.71, 35.42], [5.57, 2.35, 33.42], [4.16, 3.8, 31.43], [0.08, 2.33, 41.33], [6.78, 3.69, 39.36], [0.09, 2.33, 37.39], [6.79, 3.7, 35.41], [0.09, 2.3, 33.44], [6.78, 3.62, 31.39], [2.43, 7.78, 41.33], [1.53, 0.96, 39.36], [2.43, 7.78, 37.39], [1.54, 0.96, 35.4], [2.41, 7.78, 33.45], [1.6, 0.95, 31.5], [5.15, 7.78, 41.33], [4.25, 0.96, 39.36], [5.15, 7.78, 37.39], [4.26, 0.98, 35.41], [5.13, 7.81, 33.39], [4.26, 1.06, 31.41], [-0.29, 7.78, 41.33], [6.97, 0.96, 39.36], [-0.28, 7.78, 37.39], [6.96, 0.95, 35.4], [-0.31, 7.75, 33.41], [7.0, 0.97, 31.32], [2.61, 5.05, 41.33], [1.16, 6.41, 39.36], [2.62, 5.06, 37.39], [1.15, 6.41, 35.41], [2.61, 5.08, 33.46], [1.12, 6.37, 31.36], [5.33, 5.05, 41.33], [3.88, 6.41, 39.36], [5.33, 5.06, 37.39], [3.89, 6.43, 35.42], [5.34, 5.08, 33.42], [3.73, 6.4, 31.45], [-0.1, 5.05, 41.33], [6.6, 6.41, 39.36], [-0.1, 5.06, 37.39], [6.59, 6.42, 35.4], [-0.11, 5.04, 33.41], [6.49, 6.34, 31.26]], "relaxed_positions_A": [[5.01, 5.8, 6.67], [3.11, 3.16, 7.51], [5.43, 4.1, 8.33], [7.03, 5.81, 7.77], [1.71, 4.21, 9.08], [5.54, 1.68, 8.66], [2.64, 7.87, 9.25], [1.18, 0.81, 9.22], [3.16, 2.19, 9.85], [7.37, 3.02, 9.48], [4.41, 4.62, 10.29], [0.35, 6.11, 11.34], [6.15, 7.09, 11.35], [2.14, 0.2, 11.46], [4.25, 1.51, 12.0], [2.25, 2.63, 12.16], [7.84, 0.73, 12.31], [2.79, 6.32, 12.31], [6.31, 4.3, 13.48], [7.31, 6.61, 13.58], [1.61, 7.54, 13.94], [0.14, 4.53, 14.63], [5.24, 7.46, 14.72], [3.77, 4.44, 15.41], [6.21, 5.37, 15.77], [7.22, 7.68, 15.87], [2.58, 5.66, 17.04], [6.24, 3.07, 17.04], [3.7, 1.15, 17.25], [1.72, 2.32, 17.27], [3.79, 3.6, 17.9], [7.42, 4.9, 17.95], [5.0, 5.89, 18.01], [0.93, 7.55, 19.39], [7.21, 0.36, 19.45], [2.69, 1.66, 19.5], [4.77, 2.94, 20.13], [2.79, 4.11, 20.15], [0.25, 2.19, 20.35], [3.35, 7.78, 20.36], [6.86, 5.75, 21.52], [-0.28, 8.07, 21.63], [2.72, 0.82, 21.99], [0.69, 5.98, 22.67], [6.35, 0.74, 22.77], [4.32, 5.9, 23.45], [6.77, 6.83, 23.82], [0.18, 0.96, 23.92], [3.25, 7.25, 25.11], [6.76, 4.51, 25.03], [4.02, 2.69, 25.02], [2.11, 4.0, 25.21], [4.29, 5.06, 25.87], [-0.15, 6.25, 26.01], [5.56, 7.3, 26.05], [1.45, 1.21, 27.22], [6.91, 2.06, 27.65], [3.1, 3.1, 27.3], [5.21, 4.13, 28.05], [3.16, 5.44, 28.05], [0.04, 4.46, 29.66], [3.74, 0.71, 27.73], [4.93, 7.76, 29.99], [0.32, 2.09, 29.32], [2.86, 2.52, 29.91], [-0.09, 7.77, 29.85], [2.8, 2.33, 41.41], [1.35, 3.69, 39.44], [2.8, 2.33, 37.46], [1.35, 3.68, 35.48], [2.83, 2.33, 33.48], [1.39, 3.67, 31.52], [5.52, 2.33, 41.41], [4.07, 3.69, 39.44], [5.52, 2.33, 37.46], [4.08, 3.71, 35.47], [5.57, 2.37, 33.49], [4.16, 3.82, 31.5], [0.08, 2.33, 41.41], [6.78, 3.69, 39.44], [0.09, 2.33, 37.46], [6.79, 3.7, 35.49], [0.08, 2.29, 33.49], [6.78, 3.59, 31.42], [2.43, 7.78, 41.41], [1.54, 0.96, 39.44], [2.44, 7.78, 37.46], [1.54, 0.95, 35.47], [2.43, 7.77, 33.51], [1.62, 0.93, 31.53], [5.15, 7.78, 41.41], [4.25, 0.96, 39.44], [5.15, 7.78, 37.46], [4.26, 0.98, 35.47], [5.15, 7.82, 33.44], [4.29, 1.07, 31.47], [-0.29, 7.78, 41.41], [6.97, 0.96, 39.44], [-0.28, 7.78, 37.46], [6.97, 0.96, 35.48], [-0.29, 7.74, 33.46], [7.05, 0.93, 31.33], [2.62, 5.05, 41.41], [1.17, 6.42, 39.44], [2.62, 5.06, 37.46], [1.16, 6.4, 35.48], [2.61, 5.07, 33.5], [1.13, 6.34, 31.43], [5.33, 5.05, 41.41], [3.88, 6.42, 39.44], [5.34, 5.06, 37.46], [3.89, 6.44, 35.48], [5.35, 5.1, 33.48], [3.74, 6.42, 31.5], [-0.1, 5.05, 41.41], [6.6, 6.42, 39.44], [-0.1, 5.06, 37.46], [6.6, 6.43, 35.47], [-0.12, 5.02, 33.47], [6.5, 6.34, 31.3]], "largest_force_eV_per_A": 0.043}, "notes_on_the_results": {"warnings": ["Alone, the slab of V₂Se₉ has states deep in its gap, as a face that isn't fully reconstructed does. Its bare levels, the dipole and the work may therefore be far from a real surface's, and so may the line-up where the crystals hardly bond.", "The joined cell has rearranged, moving an atom of Se in V₂Se₉ by 2.6 Å, and another search could end elsewhere.", "The crystals have begun to react or mix, and the values include that. These atoms have lost at least half of their shortest bonds to their own crystal, and are bonded to the other: 1 Se of V₂Se₉ (from V to Pd) and 2 Se of V₂Se₉ (from Se to Pd)."]}, "run_times": ["structure search with the learned potential PET-MAD and D3 (120 atoms): 436 s on 16 vCPUs (AMD EPYC).", "r²SCAN+rVV10 potentials and edges of a bulk crystal in our DFT code (22 atoms): 25 s on 16 vCPUs (Intel Xeon).", "HSE06 band edges of a bulk crystal in our DFT code (22 atoms): 12 s on 60 vCPUs (AMD EPYC).", "r²SCAN+rVV10 relaxation of a slab in our DFT code, 3 runs (54 to 120 atoms): 39 to 456 s each on 16 vCPUs (AMD EPYC).", "r²SCAN+rVV10 single point of a slab in our DFT code, 3 runs (54 to 120 atoms): 71 to 591 s each on 16 vCPUs (AMD EPYC)."]}